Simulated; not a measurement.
{"title": "Au dissolved in tetragonal Mo₂N", "series": ["Au in conducting nitrides, between the sites", "Au in conducting nitrides, on a metal's site", "Au in conducting nitrides, on a non-metal's site", "Guests in tetragonal Mo₂N, between the sites", "Guests in tetragonal Mo₂N, on the Mo site", "Guests in tetragonal Mo₂N, on the N site"], "method": "Plane-wave PAW DFT in our DFT code, in a neutral periodic cell of the ideal crystal, of fixed size, at 0 K, with no zero-point energy or spin–orbit coupling. The learned potential PET-OMat-S 1.0 proposed starting structures, and gives none of the values. r²SCAN relaxed them with quicker settings: a 2×2×2 k-mesh, a smearing of 0.2 eV, coarser grids, larger cores for a host's late metals, and plane waves that fade out around 390 eV. r²SCAN's energies are single points at those structures, on a 6×6×6 mesh (interpolated from a coarser one) with that cutoff at 510 eV and a search for lower electronic and magnetic states, and are extrapolated from a smearing of 0.1 eV to none. PBEsol, RPBE and optB86b-vdW gave single points on the coarse mesh, with spin only where r²SCAN has moments and with those structures stretched to each one's own lattice, and take r²SCAN's correction for the mesh.", "definitions": "A solution energy is that of putting one guest atom in the crystal, and is positive where that costs energy. The guest comes from face-centred cubic Au. A removed host atom joins its own pure element (body-centred cubic Mo; N₂ gas), so energies for different sites aren't for one equilibrium. A relaxation volume is by how much the defect would swell the crystal at a fixed shape (which the bulk modulus also assumes), from the cell's pressure. The strain energy is roughly what that swelling would take off the solution energy, and hasn't been taken off.", "known_errors": "These solution energies haven't been checked against measurements. In tests, a final mesh 1.6 times as dense moved 9 solution energies by 0.03 eV on average (0.9% of their size, and 0.06 eV at most). Cells of twice the size moved 15 solution energies by 0.05 eV on average (1.4% of their size, and 0.19 eV at most). VASP in our DFT code's place moved 9 solution energies by 0.01 eV on average (0.3% of their size, and 0.03 eV at most).", "doubts": ["Some of these results are doubtful; see the notes after them."], "host": {"name": "tetragonal Mo₂N", "structure": "β-Mo₂N type, which is rock salt with ordered vacancies on half the nitrogen sites", "space_group": "I4_1/amd (141)", "r²SCAN lattice constants, Å": [4.254, 4.254, 7.929], "r²SCAN bulk modulus, GPa": 318, "supercell": "96 sites, at least 11.63 Å from their images", "formation energy, eV per atom": {"r²SCAN": -0.32, "PBEsol": -0.41, "RPBE": -0.14, "optB86b-vdW": -0.39}, "r²SCAN mean Bader charges, e": {"Mo": 0.79, "N": -1.57}}, "sites": {"on the Mo site": {"solution energy, eV": {"against pure Mo": {"r²SCAN": 1.67, "PBEsol": 1.91, "RPBE": 1.6, "optB86b-vdW": 1.79}}, "agreement": "r²SCAN, PBEsol, RPBE and optB86b-vdW put it from 1.60 to 1.91 eV, a spread of 19% of r²SCAN's value.", "in r²SCAN": {"guest's nearest atoms' distances, Å": {"N": [2.37, 2.37, 2.55], "Mo": [2.68, 2.68, 2.71, 2.71]}, "guest's Bader charge, e": -0.42, "guest's Bader volume, Å³": 18.1, "guest's moment, μB": 0.0, "relaxation volume, Å³": 6.3, "those distances in the perfect crystal, Å": {"N": [2.09, 2.13, 2.13]}, "guest's distance from the site, Å": 0.62, "largest move of a host atom, Å": 0.3, "strain energy of the fixed cell, eV": 0.03, "atoms around the guest (x y z from it, Å)": "N 0.00 -2.25 0.76; N 0.00 2.25 0.76; N 0.00 0.00 2.55; Mo 0.00 2.30 -1.38; Mo 0.00 -2.30 -1.38; Mo 2.36 0.00 -1.34; Mo -2.36 0.00 -1.34; Mo 0.00 0.00 -3.15; Mo 2.10 -2.25 0.88; Mo -2.10 2.25 0.88; Mo -2.10 -2.25 0.88; Mo 2.10 2.25 0.88; N 2.12 2.09 -1.20; N -2.12 -2.09 -1.20; N -2.12 2.09 -1.20; N 2.12 -2.09 -1.20; Mo 2.03 0.00 2.67; Mo -2.03 0.00 2.67"}}, "on the N site": {"solution energy, eV": {"against pure N": {"r²SCAN": 7.15, "PBEsol": 7.53, "RPBE": 6.38, "optB86b-vdW": 7.29}}, "agreement": "r²SCAN, PBEsol, RPBE and optB86b-vdW put it from 6.38 to 7.53 eV, a spread of 16% of r²SCAN's value.", "in r²SCAN": {"guest's nearest atoms' distances, Å": {"Mo": [2.39, 2.39, 2.49, 2.49, 2.58, 2.58], "N": [2.86, 2.87, 3.11, 3.11]}, "guest's Bader charge, e": -1.11, "guest's Bader volume, Å³": 17.7, "guest's moment, μB": 0.0, "relaxation volume, Å³": 20.7, "those distances in the perfect crystal, Å": {"Mo": [2.09, 2.09, 2.13, 2.13, 2.13, 2.13]}, "guest's distance from the site, Å": 0.31, "largest move of a host atom, Å": 0.54, "strain energy of the fixed cell, eV": 0.37, "atoms around the guest (x y z from it, Å)": "Mo 0.40 -2.35 0.14; Mo -2.35 0.41 -0.14; Mo 0.22 0.31 -2.46; Mo 0.31 0.22 2.46; Mo 2.56 0.28 -0.03; Mo 0.27 2.56 0.03; N -1.87 0.23 -2.16; N 0.22 -1.87 2.16; N 2.27 0.21 -2.11; N 0.21 2.28 2.11; Mo -1.85 -1.86 -1.74; Mo -1.86 -1.85 1.75"}}, "added, as an interstitial": {"solution energy, eV": {"r²SCAN": 5.64, "PBEsol": 5.67, "RPBE": 5.33, "optB86b-vdW": 5.47}, "agreement": "r²SCAN, PBEsol, RPBE and optB86b-vdW put it from 5.33 to 5.67 eV, a spread of 6% of r²SCAN's value.", "in r²SCAN": {"form": "The guest lies off the sites, 1.88 Å from the nearest.", "guest's nearest atoms' distances, Å": {"Mo": [2.4, 2.4, 2.44, 2.44, 2.53, 2.54], "N": [2.84, 2.92, 2.92, 2.98, 2.98, 2.98, 2.98, 3.12]}, "guest's Bader charge, e": -0.81, "guest's Bader volume, Å³": 16.8, "guest's moment, μB": 0.0, "relaxation volume, Å³": 23.6, "atoms around the guest (x y z from it, Å)": "Mo 0.13 -0.38 -2.37; Mo 0.38 -0.13 2.37; Mo -2.44 -0.11 -0.04; Mo 0.11 2.44 0.04; Mo 2.53 -0.10 0.10; Mo 0.10 -2.53 -0.10; N -2.01 2.01 0.00; N -1.98 -0.13 -2.14; N 0.13 1.98 2.14; N 2.18 2.02 -0.08; N -2.02 -2.18 0.08; N 2.19 -0.11 -2.02; N 0.11 -2.19 2.02; N 2.20 -2.20 0.00", "strain energy of the fixed cell, eV": 0.48}}}, "notes_on_the_results": {"doubts": ["With the quicker settings the perfect supercell distorts by itself, and gains 0.18 eV. Its defects may distort it differently, so their energies are uncertain by about that much.", "In r²SCAN this ideal crystal would gain by forming vacancies at any chemical potentials, so a real one probably differs from it, and nothing is given for an equilibrium.", "In r²SCAN the guest and a vacancy on the Mo sites still repel by 0.46 eV when 4.98 Å apart. If that comes from the cell's size, that site's solution, binding and activation energies are off by up to as much."]}, "run_times": ["r²SCAN relaxation of the perfect supercell, in our DFT code (96 atoms): 57 s on 16 vCPUs (AMD EPYC).", "r²SCAN single points at the full cutoff, on the fine mesh with a search for lower electronic states, and on the coarse mesh, in our DFT code, 7 runs (96 to 97 atoms): 724 to 1,716 s each on 16 vCPUs (AMD EPYC, Intel Xeon).", "single points in PBEsol, RPBE, optB86b-vdW, in our DFT code, 4 runs (96 to 97 atoms): 102 to 562 s each on 8 vCPUs (AMD EPYC).", "relaxations of a reference crystal or molecule in each functional, in our DFT code, 8 runs (1 to 6 atoms): 6 to 93 s each on 8 vCPUs (AMD EPYC, Intel Xeon).", "a search for single sites' forms with the learned potential PET-OMat-S 1.0, which only proposes structures, 2 runs (96 atoms): 36 to 65 s each on 4 vCPUs (AMD EPYC).", "r²SCAN relaxations of one site, in our DFT code, 2 runs (96 atoms): 100 to 111 s each on 8 vCPUs (Intel Xeon).", "a search for forms and paths with the learned potential PET-OMat-S 1.0, which only proposes structures, 2 runs (97 atoms): 1,244 to 1,795 s each on 8 vCPUs (AMD EPYC, Intel Xeon).", "a stretch of the search for the lowest path, which is many r²SCAN relaxations and elastic bands, in our DFT code, 5 runs (97 atoms): 1,076 to 2,928 s each on 16 vCPUs (AMD EPYC, Intel Xeon)."]}